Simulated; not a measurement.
{"property": "nucleation of a metal on a surface: a small cluster, flat against heaped", "metal": "Pd", "atoms": 2, "substrate": "TiN(111), with a full layer of F in the places of the next N", "series": ["Pd clusters on TiN(111), with a full layer of F in the places of the next N, by the number of atoms", "Clusters of 2 atoms on TiN(111), with a full layer of F in the places of the next N, by the metal", "Clusters of 2 Pd atoms, by the substrate"], "slab": "The slab was cut from the bulk crystal, with 7 atomic layers, of which 4 are Ti. The lowest 3 are held at the bulk's places. A held layer of O covers its back. Its cell has 108 atoms. The full, ordered layer is an idealised ending.", "method": "Plane-wave PAW DFT, with a dipole correction, a 3×3 k-mesh and 0.15 eV of Gaussian smearing, from which the energies are extrapolated to none. r²SCAN+rVV10 (cutoff 570 eV) chose the structures. RPBE (510 eV) and PBEsol (510 eV) relaxed those again wherever they give a value, with no wider search. All are on r²SCAN+rVV10's lattice. In the DFT code each final energy had a search for lower electronic states with collinear spins, which doesn't try every magnetic order. There is no spin–orbit, zero-point or thermal term, and no vibrations were calculated. The free atom is in each method's lowest state, which needn't be the real atom's.", "search": "The learned potentials PET-MAD-S v1.6.0 and PET-OMat-S v1.0.0 (with D3) and a third one relaxed 326 random, grown and altered starts, and any that split or came within 4.3 Å of its periodic image was dropped. r²SCAN+rVV10 at 450 eV on a 2×2 k-mesh shifted off Γ began to relax 14 of their low structures, and went on with 8, of which 5 had the full settings. A potential also chose some of the relaxations' steps, but every structure here ends on DFT's own forces (at most 0.06 eV/Å, or 0.08 in the other relaxed methods).", "definitions": "A cluster is heaped if an atom sits on top of others, or stands over 1.2 Å above one and clearly further from the slab, so an upright one counts. Any other is called flat, and can be tilted, puckered or even three-dimensional. Either may be a saddle. One under which a bond of the slab has parted counts apart, as reacted. Reactions, alloying and defects weren't searched for. But for their difference, the energies are of the lower of flat and heaped, and a positive binding is a gain.", "known_errors": "This method missed our own marks against measurements. In r²SCAN+rVV10, dimers' binding on metals had a median error of 47% (0.09 eV; always guessing the measured median gives 34%), too strong in 6 of 14, with the right sign in 10 of 11 changes over 0.1 eV. Lone atoms' binding, nearly all on metals, had a median error of 26% (0.53 eV; always guessing the measured median gives 15%), too strong in 21 of 26, with the right sign in 48 of 62 changes over 0.1 eV. Whether the flat cluster of six is the lower gave the observed wetting in 50 of 59 pairs, and wrongly said 'wets' in 9 and 'does not wet' in 0, while guessing that metals alone are wetted gets 50. No nitride, silica or passivated face was among these. A search of twice the effort from another seed, on 25 random pairs of this sort, ended over 0.1 eV lower for 8 of 129 structures and as much higher for 1 (by at most 1.2 eV, or 11% of that one's binding against free atoms). It found 6 forms that the first hadn't, and missed 3. With a denser mesh (and a metal one layer thicker) or a wider sheet, the binding per atom of 12 clusters of four against free atoms moved by at most 0.09 eV (2%). Heaped less flat moved by at most 0.11 eV (10% of its mean size), but for one case whose new search missed the lowest heap, by 2.0 eV.", "doubts": ["Bulk Pd is magnetic in r²SCAN+rVV10 and RPBE, which the real metal isn't.", "Some of these results are doubtful; see the notes after them."], "energies_eV": {"binding per atom, against lone adatoms": {"r²SCAN+rVV10": -0.07, "PBEsol": -0.17}, "binding of the last atom, against a lone adatom": {"r²SCAN+rVV10": -0.14, "PBEsol": -0.34}, "energy per atom over the bulk metal": {"r²SCAN+rVV10": 3.41, "RPBE": 2.55, "PBEsol": 3.62}, "binding per atom, against free atoms": {"r²SCAN+rVV10": 1.03, "RPBE": 0.54, "PBEsol": 0.82}}, "agreement_on_the_sign": {"binding per atom, against lone adatoms": "all 2 methods agree"}, "forms_not_found": {"heaped": "Of the heaped structures that r²SCAN+rVV10 followed, 2 reacted with the surface and 1 became flat."}, "reacted_over_the_lowest_intact_in_r²SCAN+rVV10_eV": -1.95, "structures_in_r²SCAN+rVV10": {"surface_cell_ang": [[10.35, 0.0], [-5.17, 8.96]], "flat": {"shape": "a line", "raised_atoms": 0, "distances_between_neighbours_ang": [2.45], "each_atom's_nearest_in_the_slab_ang": ["F 2.53", "F 2.75, F 2.78, F 3.12"], "heights_over_the_clean_slab's_highest_atom_but_H_ang": [2.49, 2.25], "largest_move_of_a_slab_atom_but_H_ang": 0.06, "bader_charge_e": 0.12, "atoms'_Hirshfeld_moments_muB": [0.9, 0.9], "moment_of_the_cell_muB": 2.0, "work_function_eV": 4.5, "binding_within_the_cluster_lifted_off_and_frozen_eV": 1.57, "binding_of_that_frozen_cluster_to_the_slab_eV": 0.49, "distance_to_its_periodic_image_ang": 7.9, "atoms_from_its_middle_ang": ["Pd -0.63 1.05 0.12", "Pd 0.63 -1.05 -0.12"], "nearest_slab_atoms_ang": ["F -0.83 1.59 -2.34", "F -0.82 -1.46 -2.42", "F 1.83 0.06 -2.37", "F 1.79 -2.91 -2.33"]}, "reacted": {"shape": "a line", "distances_between_neighbours_ang": [2.5], "each_atom's_nearest_in_the_slab_ang": ["F 2.26, Ti 2.46", "F 2.46, Ti 2.50, Ti 2.59, F 2.67"], "heights_over_the_clean_slab's_highest_atom_but_H_ang": [0.9, 0.98], "slab_bonds_parted": {"F–Ti": 2}, "largest_move_of_a_slab_atom_but_H_ang": 2.1, "bader_charge_e": -0.47, "atoms'_Hirshfeld_moments_muB": [0.0, 0.0], "moment_of_the_cell_muB": 0.0, "work_function_eV": 4.36, "distance_to_its_periodic_image_ang": 8.3, "atoms_from_its_middle_ang": ["Pd 1.08 -0.62 -0.04", "Pd -1.08 0.62 0.04"], "nearest_slab_atoms_ang": ["F 2.94 -1.81 -0.57", "F -3.18 1.49 -0.91", "Ti 0.32 -1.78 -2.07", "Ti -2.13 -0.36 -2.01", "Ti 0.39 1.17 -2.02", "F 2.29 1.53 -0.95", "F -0.34 2.98 -0.97", "Ti 2.89 -0.29 -2.04", "F 0.55 -3.30 -0.72", "F -1.43 -2.05 -0.88", "F -3.55 -1.08 -0.68", "N 1.27 -0.22 -3.25", "Ti -2.09 2.77 -2.20", "N -1.29 1.24 -3.22"]}}, "lone_adatom": {"binding_against_the_free_atom_eV": {"r²SCAN+rVV10": 1.11, "PBEsol": 0.99}, "in_r²SCAN+rVV10": {"each_atom's_nearest_in_the_slab_ang": ["F 2.17, F 2.17, Ti 2.42"], "heights_over_the_clean_slab's_highest_atom_but_H_ang": [0.89], "largest_move_of_a_slab_atom_but_H_ang": 0.78, "bader_charge_e": 0.14, "atoms'_Hirshfeld_moments_muB": [0.0], "moment_of_the_cell_muB": 0.0, "work_function_eV": 4.0}}, "free_atom's_unpaired_electrons": {"r²SCAN+rVV10": 0.0, "RPBE": 0.0, "PBEsol": 0.0}, "bulk_metal_cohesive_energy_eV": {"r²SCAN+rVV10": 4.44, "RPBE": 3.09, "PBEsol": 4.44}, "clean_slab_in_r²SCAN+rVV10": {"work_function_eV": 4.28}, "notes_on_the_results": {"doubts": ["With 2 Pd a reacted structure lies lower in r²SCAN+rVV10, so the intact ones that the energies use are only metastable."]}, "run_times": ["relaxations with a learned potential, and not DFT, 6 runs (109 to 110 atoms): 1 to 13 s each on one shared H100.", "search for a cluster's structures on the learned potential PET-MAD-S v1.6.0, 2 runs (109 to 110 atoms): 193 to 468 s each on 8 vCPUs (AMD EPYC).", "search for a cluster's structures on the learned potential PET-OMat-S v1.0.0, 2 runs (109 to 110 atoms): 152 to 517 s each on 8 vCPUs (AMD EPYC).", "r²SCAN+rVV10 points of a first look at a cluster, in the DFT code, 12 runs (109 to 110 atoms): 11 to 13 s each on one H100.", "r²SCAN+rVV10 points of a first look at a cluster (first steps chosen on PET-OMat-S v1.0.0, corrected to them), in the DFT code, 8 runs (109 to 110 atoms): 18 to 21 s each on one H100.", "r²SCAN+rVV10 points of a first look at a cluster (first steps chosen on PET-MAD-S v1.6.0, corrected to them), in the DFT code, 3 runs (109 to 110 atoms): 21 to 22 s each on one H100.", "r²SCAN+rVV10 points that relax a cluster, in the DFT code, 4 runs (110 atoms): 14 to 51 s each on one H100.", "r²SCAN+rVV10 points that relax a cluster (first steps chosen on PET-OMat-S v1.0.0, corrected to them), in the DFT code, 2 runs (109 to 110 atoms): 23 to 35 s each on one H100.", "r²SCAN+rVV10 points that relax a cluster, with the search for lower states (first steps chosen on PET-OMat-S v1.0.0, corrected to them), in the DFT code (110 atoms): 174 s on one H100.", "r²SCAN+rVV10 points that relax a cluster, with the search for lower states, in the DFT code, 5 runs (110 atoms): 78 to 216 s each on one H100.", "r²SCAN+rVV10 points that relax a cluster, with the search for lower states (first steps chosen on PET-MAD-S v1.6.0, corrected to them), in the DFT code, 3 runs (109 to 110 atoms): 54 to 74 s each on one H100.", "RPBE points that relax a cluster, with the search for lower states, in the DFT code (110 atoms): 84 s on one H100.", "PBEsol points that relax a cluster, with the search for lower states, in the DFT code (110 atoms): 48 s on one H100.", "r²SCAN+rVV10 single points of a cluster lifted off its slab, with the search for lower states, in the DFT code (2 atoms): 10 s on one H100.", "r²SCAN+rVV10 relaxation of a clean slab (108 atoms): 663 s on 16 vCPUs (AMD EPYC).", "test of whether clusters break a slab's bonds, on the learned potential PET-MAD-S v1.6.0 (112 atoms): 262 s on 4 vCPUs (Intel Xeon).", "test of whether clusters break a slab's bonds, on the learned potential PET-OMat-S v1.0.0 (112 atoms): 104 s on 4 vCPUs (Intel Xeon).", "drawing of a cluster's random starts, 14 runs (109 to 114 atoms): 3 to 4 s each on 4 vCPUs (AMD EPYC, Intel Xeon).", "r²SCAN+rVV10 points that relax a cluster (first steps chosen on PET-MAD-S v1.6.0, corrected to them), in the DFT code, 2 runs (109 atoms): 22 to 23 s each on one H100.", "RPBE relaxation of a clean slab, 2 runs (108 atoms): 31 to 391 s each on 16 vCPUs (AMD EPYC).", "RPBE points that relax a cluster, with the search for lower states (first steps chosen on PET-MAD-S v1.6.0, corrected to them), in the DFT code (109 atoms): 36 s on one H100.", "PBEsol relaxation of a clean slab, 2 runs (108 atoms): 29 to 458 s each on 16 vCPUs (AMD EPYC).", "PBEsol points that relax a cluster, with the search for lower states (first steps chosen on PET-MAD-S v1.6.0, corrected to them), in the DFT code (109 atoms): 42 s on one H100.", "r²SCAN+rVV10 single point of a clean slab, with the search for lower states, in the DFT code (108 atoms): 564 s on 16 vCPUs (AMD EPYC).", "r²SCAN+rVV10 states of a free atom in the DFT code (1 atoms): 141 s on 8 vCPUs (AMD EPYC).", "r²SCAN+rVV10 relaxation of a bulk metal in the DFT code (1 atoms): 12 s on 8 vCPUs (AMD EPYC).", "RPBE single point of a clean slab, with the search for lower states, in the DFT code (108 atoms): 277 s on 16 vCPUs (AMD EPYC).", "RPBE states of a free atom in the DFT code (1 atoms): 17 s on 8 vCPUs (AMD EPYC).", "RPBE relaxation of a bulk metal in the DFT code (1 atoms): 14 s on 8 vCPUs (AMD EPYC).", "PBEsol single point of a clean slab, with the search for lower states, in the DFT code (108 atoms): 286 s on 16 vCPUs (AMD EPYC).", "PBEsol states of a free atom in the DFT code (1 atoms): 21 s on 8 vCPUs (AMD EPYC).", "PBEsol relaxation of a bulk metal in the DFT code (1 atoms): 9 s on 8 vCPUs (AMD EPYC)."]}